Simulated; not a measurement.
{"formula": "Ca3Y2Sb3O14", "space_group": "C2/m", "property": "plasma frequency and Fermi velocity", "method": {"name": "r²SCAN", "program": "The DFT code and BoltzTraP2 26.3.1", "known_error": "In our tests on 28 metals, its plasma frequencies missed the measured ones by 13% in the median and were mostly too high, most of all in the magnets Fe and FeSn, at 1.7 and 2.6 times the measured."}, "notes": ["BoltzTraP2 interpolated the bands from 1550 irreducible k-points. The sums over the Fermi surface are at 300 K, without spin–orbit coupling. The plasma frequency is Drude's, unscreened. All electrons are taken to have one mean free path λ, which isn't calculated. Correlations that make electrons heavier are left out.", "These are the figures of the magnetic order that is given, and can change much with that order.", "The remaining notes are on the crystal's structure and ground state.", "Without a U, r²SCAN can turn an insulating oxide or halide with moments into a metal.", "r²SCAN can give a metal moments that are too large, or that the real one lacks, and can choose the wrong order."], "caution": "The crystal's structure or ground state is in some doubt; see the notes after the results.", "values": {"plasma_frequency_eV": 0.5, "rms_fermi_velocity_1e5_m_per_s": 0.91, "resistivity_times_mean_free_path_1e-16_ohm_m2": 193, "lowest_plasma_frequency_eV": 0.29, "highest_plasma_frequency_eV": 0.68, "resistivity_times_mean_free_path_along_best_axis_1e-16_ohm_m2": 112, "resistivity_times_mean_free_path_along_worst_axis_1e-16_ohm_m2": 464, "spin_polarisation_of_current_percent": -100}, "structure": {"cell": {"a": 12.803, "b": 7.421, "c": 7.33, "beta": 124.38}, "sites": [["Ca", "2a", 0, 0, 0], ["Ca", "2b", 0, 0.5, 0], ["Ca", "2c", 0, 0, 0.5], ["Y", "4f", 0.25, 0.25, 0.5], ["Sb", "2d", 0, 0.5, 0.5], ["Sb", "4e", 0.25, 0.25, 0], ["O", "4i", 0.1282, 0, 0.3892], ["O", "4i", 0.187, 0, 0.9117], ["O", "4i", 0.3956, 0, 0.6179], ["O", "8j", 0.1088, 0.2977, 0.6884], ["O", "8j", 0.1435, 0.2654, 0.1121]], "relaxed_in": "r²SCAN", "starting_structure": "a guess, made by putting other elements into another crystal's structure, and relaxing or resizing it with learned potentials"}, "ground_state": {"method": "r²SCAN", "program": "dft", "energy_above_hull_meV_per_atom": 54, "magnetic_order": "ferromagnetic"}, "notes_on_the_results": {"notes": ["The plasma frequency is 0.68 eV at 3° from [10−1], 0.46 along b and 0.29 at 22° from the normal to the ab plane, with a root mean square of 0.50.", "The resistivity times λ is 112 × 10⁻¹⁶ Ω m² at 4° from [10−1], 226 along b and 464 at 23° from the normal to the ab plane, with a harmonic mean of 193.", "The mean plasma frequency is 0.02 eV for the majority spin and 0.50 eV for the minority spin, which add in squares. In these sums the two spins have 0.00 and 0.15 states per eV and atom. With one relaxation time, the current's spin polarisation is 100%, in favour of the minority spin.", "The remaining notes are on the crystal's structure and ground state.", "The ground state's Fermi level lies about 0.2 eV below a gap of about 3.3 eV, with 1 hole between them for every 22 atoms. A functional without exact exchange, or a high symmetry, can spread out a carrier that the real crystal traps."]}, "run_times": {"this_property": ["r²SCAN single point with band energies, 9 runs (22 atoms, 384 k-points, spin-polarised): from 61 s (bands at 86 k-points) to 1.9 min (bands at 518 k-points) on 16 vCPUs (AMD EPYC), summing to 13 min.", "BoltzTraP2, band interpolation and Boltzmann transport, 4 runs (22 atoms): from 5 s (12 bands, 86 irreducible k-points) to 18 s (12 bands, 1,550 irreducible k-points) on 4 vCPUs (AMD EPYC), summing to 36 s.", "Together these used 3.5 vCPU-hours."]}}